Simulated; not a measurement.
{"title": "Ordered monolayers of R–PO(OH)₂ (R = 1H,1H,2H,2H-perfluorodecyl) on bare tetragonal W₂N(001), of the β-Mo₂N type, with an N-rich top layer", "method": "Plane-wave PAW DFT in VASP 6.6.1, at 0 K with no vibrations. rev-vdW-DF2 relaxed the structures, and r²SCAN+rVV10, optB88-vdW and BEEF-vdW are single points on those. The three vdW-DFs use VASP's recommended PAW datasets at 500 eV, and r²SCAN+rVV10 harder ones at 600 eV. The single points have real-space projectors, a dipole correction and on a metal a finer mesh of k-points than the relaxations. Smearing is Gaussian, of 0.15 eV on a metal and otherwise 0.03, and energies are extrapolated to none. At each density, rigid molecules with extended chains were packed from random starts, the learned potential PET-MAD-S with D3 relaxed and varied the best of those, and DFT relaxed the lowest few. The free molecule is the lowest of up to four conformers, with its chain extended. A second search on the potential began from the lowest arrangements of the heads and their protons that it had found with ethyl tails.", "known_errors": "This kind of calculation missed our marks against measured monolayers, each of which was compared at its measured density, or else at the one with the lowest energy per molecule. For 33 layers the change of work function was off by 0.5 to 0.6 eV (69 to 87%, by the functional), mostly too negative, which is about as poor as guessing one value. Only 8 of those were measured from a clean face, and there rev-vdW-DF2 was off by 0.4 eV (56%). The tilts of 22 were off by 23° (109%), mostly too large. The thicknesses of 13 were off by 18%, and the densities of 18 by 19%, both mostly too small. The energies are unchecked. A second, harder search of 55 random layers found a packing over 0.1 eV lower for 3 of them, by up to 0.3 eV (16%). It moved their changes of work function, which depend strongly on the packing, by about 0.14 eV (12%) on average, and by up to 1.6 eV. Finer k-points moved 16 layers' energies by at most 0.02 eV (0.3% on average). The layer is a perfect crystal with at most three molecules in its cell, on a flat face. So small a cell can space the heads unevenly, which overstates a layer's crowding. A real layer has disordered chains, domains and pinholes, and may rebuild the face, as thiolates do on Cu, Ag and Au by binding adatoms. The search started from the stated form of the head, with acidic protons free to move, so another form may be lower. No barrier to forming the layer, or to its falling apart, was calculated. The energies leave out the entropy that a gas loses on binding, and any solvent, so they don't by themselves say which density forms. ", "face": {"name": "bare tetragonal W₂N(001), of the β-Mo₂N type, with an N-rich top layer", "made": "The slab was cut from the bulk crystal, with 4 atomic layers. The lowest 2 are held at the bulk's places. A wide search with a learned potential then found this form, in which the second layer's N have moved up into the top one. In rev-vdW-DF2, in our DFT code and a larger cell, it's 2.9 eV per nm² lower than the relaxed cut. It keeps the lattice constants of r²SCAN+rVV10, and was relaxed again in each layer's own cell.", "caveat": "This ordered crystal is a model of the cubic phase, whose N atoms are disordered. In r²SCAN+rVV10 this slab can have weak magnetic moments, which may be an artefact of the functional. The values here are with no spin. A layer may bind the face as it was cut so much more strongly as to undo this form, which the search didn't try."}, "molecule": {"formula": "C₁₀H₆F₁₇O₃P", "smiles": "OP(=O)(O)CCC(F)(F)C(F)(F)C(F)(F)C(F)(F)C(F)(F)C(F)(F)C(F)(F)C(F)(F)F", "R": "1H,1H,2H,2H-perfluorodecyl"}, "equation": "R–PO(OH)₂ → RPO₃H* + ½ H₂", "notation": "* marks what is on the face, and a negative energy is downhill from the clean face and the gas. A tilt is from the face's normal, and the thickness runs from the clean face's highest atom to each molecule's highest, both other than H, and is averaged over the cell's molecules. The change of work function is that of the vacuum level over the face, against that under the slab.", "layers": [{"molecules_per_nm²": 3.64, "area_per_molecule_Å²": 27.5, "molecules_in_the_cell": 2, "k_points": "5×7", "energy_of_the_equation_per_molecule_eV": {"rev-vdW-DF2": -3.79, "r²SCAN+rVV10": -4.26, "optB88-vdW": -4.33, "BEEF-vdW": -3.48}, "energy_per_area_in_rev-vdW-DF2_eV_per_nm²": -13.8, "change_of_work_function_eV": {"rev-vdW-DF2": 0.91, "r²SCAN+rVV10": 1.1, "optB88-vdW": 0.95, "BEEF-vdW": 1.04}, "work_function_of_the_clean_slab_eV": {"rev-vdW-DF2": 4.02, "r²SCAN+rVV10": 3.65, "optB88-vdW": 4.02, "BEEF-vdW": 3.97}, "tilt_of_each_tail_degrees": [11, 10], "thickness_Å": 16.1, "gauche_bonds_within_the_cell's_tails": 1, "each_molecule's_bonds_to_the_face_Å": ["O–W 2.12, O–W 2.23", "O–W 2.15, O–W 2.17"], "packings_relaxed_with_the_potential": 236, "DFT's_other_packings_above_it_eV_per_molecule": [0.02, 0.17, 0.18]}, {"molecules_per_nm²": 2.73, "area_per_molecule_Å²": 36.6, "molecules_in_the_cell": 1, "k_points": "7×7", "energy_of_the_equation_per_molecule_eV": {"rev-vdW-DF2": -3.56, "r²SCAN+rVV10": -4.02, "optB88-vdW": -4.12, "BEEF-vdW": -3.42}, "energy_per_area_in_rev-vdW-DF2_eV_per_nm²": -9.7, "change_of_work_function_eV": {"rev-vdW-DF2": -0.24, "r²SCAN+rVV10": -0.13, "optB88-vdW": -0.21, "BEEF-vdW": -0.15}, "work_function_of_the_clean_slab_eV": {"rev-vdW-DF2": 4.03, "r²SCAN+rVV10": 3.65, "optB88-vdW": 4.02, "BEEF-vdW": 3.98}, "tilt_of_each_tail_degrees": [46], "thickness_Å": 12.9, "gauche_bonds_within_the_cell's_tails": 0, "each_molecule's_bonds_to_the_face_Å": ["O–W 2.15, O–W 2.16"], "packings_relaxed_with_the_potential": 240, "DFT's_other_packings_above_it_eV_per_molecule": [0.0, 0.03]}, {"molecules_per_nm²": 2.18, "area_per_molecule_Å²": 45.8, "molecules_in_the_cell": 2, "k_points": "4×4", "energy_of_the_equation_per_molecule_eV": {"rev-vdW-DF2": -3.75, "r²SCAN+rVV10": -4.27, "optB88-vdW": -4.29, "BEEF-vdW": -3.47}, "energy_per_area_in_rev-vdW-DF2_eV_per_nm²": -8.2, "change_of_work_function_eV": {"rev-vdW-DF2": 0.18, "r²SCAN+rVV10": 0.29, "optB88-vdW": 0.22, "BEEF-vdW": 0.27}, "work_function_of_the_clean_slab_eV": {"rev-vdW-DF2": 4.01, "r²SCAN+rVV10": 3.65, "optB88-vdW": 4.01, "BEEF-vdW": 3.96}, "tilt_of_each_tail_degrees": [57, 61], "thickness_Å": 10.6, "gauche_bonds_within_the_cell's_tails": 0, "each_molecule's_bonds_to_the_face_Å": ["O–W 2.17, O–W 2.20", "O–W 2.10, O–W 2.15"], "packings_relaxed_with_the_potential": 236, "DFT's_other_packings_above_it_eV_per_molecule": [0.01, 0.1]}], "between_the_densities": {"molecules_per_nm²_with_the_lowest_energy_per_molecule": {"rev-vdW-DF2": 3.64, "r²SCAN+rVV10": 2.18, "optB88-vdW": 3.64, "BEEF-vdW": 3.64}, "one_density_is_within_0.05_eV_of_the_lowest_in_every_method": true, "energy_of_each_added_molecule_eV": {"from 2.18 to 2.73 per nm²": {"rev-vdW-DF2": -2.8, "r²SCAN+rVV10": -3.0, "optB88-vdW": -3.4, "BEEF-vdW": -3.2}, "from 2.73 to 3.64 per nm²": {"rev-vdW-DF2": -4.5, "r²SCAN+rVV10": -5.0, "optB88-vdW": -5.0, "BEEF-vdW": -3.7}}, "note": "An added molecule's energy is a small difference between two layers, which magnifies their errors several times."}, "structure_of_one_layer": {"molecules_per_nm²": 3.64, "cell_Å": [[-3.026, 9.077, 0.0], [-6.051, 0.0, 0.0], [0.0, 0.0, 42.0]], "atoms_Å": ["W -6.05 3.03 1.00 held", "N -1.51 1.51 1.14 held", "W 0.00 0.00 1.29 held", "W -4.54 1.51 2.96 held", "N -3.03 0.00 3.10 held", "W -7.56 7.56 3.25 held", "W -6.08 -0.01 5.11", "W -2.99 6.05 5.17", "W -7.56 7.68 7.02", "W -4.52 7.43 7.04", "N -3.07 3.01 7.21", "N -2.89 6.03 7.26", "W -3.03 -0.00 1.00 held", "N -7.56 7.56 1.14 held", "W -6.05 6.05 1.29 held", "W -4.54 7.56 2.96 held", "N -3.03 6.05 3.10 held", "W -4.54 4.54 3.25 held", "W -6.07 6.05 5.09", "W -6.00 3.00 5.17", "W -4.53 4.60 7.03", "W -7.55 4.44 6.99", "N -6.16 -0.01 7.19", "N -6.00 3.01 7.30", "W -3.03 6.05 1.00 held", "N -4.54 4.54 1.14 held", "W -3.03 3.03 1.29 held", "W -1.51 4.54 2.96 held", "N -6.05 3.03 3.10 held", "W -1.51 1.51 3.25 held", "W -3.03 3.01 5.10", "W -2.97 -0.03 5.17", "W -1.51 1.59 7.01", "W -4.53 1.42 7.04", "N -6.15 6.04 7.17", "N -5.92 9.08 7.27", "O -4.58 7.23 9.26", "P -4.93 5.87 9.93", "O -4.45 4.65 9.14", "O -6.49 5.78 10.13", "C -4.21 5.79 11.59", "C -3.08 4.75 11.68", "C -2.16 4.96 12.87", "F -1.60 6.23 12.81", "F -1.12 4.05 12.81", "C -2.84 4.83 14.27", "F -3.60 5.95 14.49", "F -3.69 3.75 14.24", "C -1.83 4.64 15.47", "F -0.81 5.54 15.30", "F -1.32 3.38 15.40", "C -2.48 4.86 16.88", "F -2.85 6.16 17.00", "F -3.59 4.07 16.96", "C -1.51 4.51 18.08", "F -1.17 3.20 18.01", "F -0.39 5.27 17.93", "C -2.12 4.78 19.50", "F -3.27 4.06 19.61", "F -2.42 6.11 19.62", "C -1.18 4.40 20.69", "F -0.93 3.06 20.67", "F 0.00 5.07 20.56", "C -1.75 4.74 22.11", "F -1.87 6.07 22.29", "F -2.96 4.16 22.30", "F -0.89 4.26 23.04", "H -6.99 6.61 9.77", "H -5.02 5.56 12.29", "H -3.84 6.80 11.83", "H -2.41 4.80 10.81", "H -3.49 3.73 11.72", "O -4.55 1.34 9.18", "P -4.82 0.07 9.99", "O -4.58 -1.24 9.18", "O -6.31 0.01 10.53", "C -3.71 0.05 11.42", "C -4.33 0.33 12.80", "C -3.26 0.18 13.87", "F -2.33 1.20 13.73", "F -2.56 -1.00 13.70", "C -3.82 0.19 15.32", "F -4.41 1.40 15.54", "F -4.78 -0.78 15.39", "C -2.76 -0.08 16.46", "F -1.70 0.76 16.28", "F -2.32 -1.37 16.34", "C -3.31 0.11 17.92", "F -3.68 1.42 18.08", "F -4.42 -0.67 18.06", "C -2.28 -0.25 19.06", "F -1.94 -1.56 18.95", "F -1.17 0.52 18.88", "C -2.83 -0.02 20.51", "F -3.96 -0.77 20.67", "F -3.15 1.30 20.68", "C -1.83 -0.44 21.65", "F -1.72 -1.79 21.67", "F -0.60 0.10 21.42", "C -2.26 0.02 23.08", "F -2.16 1.36 23.22", "F -3.54 -0.36 23.35", "F -1.44 -0.57 23.99", "H -6.86 -0.69 10.04", "H -2.90 0.76 11.20", "H -3.27 -0.96 11.44", "H -5.15 -0.38 13.01", "H -4.75 1.34 12.88"]}, "run_times": ["rev-vdW-DF2 relaxation of a molecule in VASP, with the learned potential PET-MAD-S choosing the steps, 3 runs (37 atoms): 749 to 2,086 s each on 32 vCPUs (AMD EPYC).", "single points of a molecule in VASP, in rev-vdW-DF2, optB88-vdW, BEEF-vdW (37 atoms): 1,159 s on 32 vCPUs (AMD EPYC).", "single points of a molecule in VASP, in r²SCAN+rVV10 (37 atoms): 684 s on 32 vCPUs (AMD EPYC).", "rev-vdW-DF2 relaxation of a molecule in VASP, with the learned potential PET-MAD-S choosing the steps (2 atoms): 160 s on 8 vCPUs (AMD EPYC).", "single points of a molecule in VASP, in rev-vdW-DF2, optB88-vdW, BEEF-vdW (2 atoms): 206 s on 8 vCPUs (AMD EPYC).", "single points of a molecule in VASP, in r²SCAN+rVV10 (2 atoms): 183 s on 8 vCPUs (AMD EPYC).", "search over packings with the learned potential PET-MAD-S and D3, 12 runs (60 to 132 atoms): 462 to 2,679 s each on 32 vCPUs (AMD EPYC, Intel Xeon).", "rev-vdW-DF2 relaxation in VASP, with the learned potential PET-MAD-S choosing the steps, 14 runs (60 to 132 atoms): 2,057 to 38,252 s each on 32 vCPUs (AMD EPYC, Intel Xeon).", "rev-vdW-DF2 relaxation in VASP, with the learned potential PET-MAD-S choosing the steps, 3 runs (24 to 36 atoms): 1,250 to 3,456 s each on 16 vCPUs (AMD EPYC, Intel Xeon).", "rev-vdW-DF2 relaxation in VASP, with ASE's BFGS choosing the steps, 3 runs (60 to 132 atoms): 5,241 to 11,813 s each on 32 vCPUs (AMD EPYC).", "single points in VASP, in rev-vdW-DF2, optB88-vdW, BEEF-vdW, 4 runs (60 to 132 atoms): 2,342 to 10,665 s each on 32 vCPUs (AMD EPYC, Intel Xeon).", "single points in VASP, in r²SCAN+rVV10, 6 runs (24 to 132 atoms): 2,401 to 18,968 s each on 32 vCPUs (AMD EPYC, Intel Xeon).", "single points in VASP, in rev-vdW-DF2, with spin, 3 runs (60 to 132 atoms): 1,361 to 6,087 s each on 32 vCPUs (AMD EPYC, Intel Xeon).", "rev-vdW-DF2 relaxation in VASP, with ASE's BFGS choosing the steps (36 atoms): 12,168 s on 16 vCPUs (AMD EPYC).", "single points in VASP, in rev-vdW-DF2, optB88-vdW, BEEF-vdW, 2 runs (24 to 36 atoms): 2,429 to 5,066 s each on 16 vCPUs (AMD EPYC, Intel Xeon).", "search over packings with the learned potential PET-MAD-S and D3, 6 runs (36 to 60 atoms): 401 to 988 s each on 16 vCPUs (AMD EPYC, Intel Xeon)."]}